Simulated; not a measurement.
{"film": "PdAl", "about": "The clean faces of a conductor for atomic layer deposition.", "method": "Plane-wave PAW DFT, with no Hubbard U or spin–orbit coupling. rev-vdW-DF2 made the structures, and the other functionals are single points on those. Each energy had a search for lower electronic states, and is extrapolated to no smearing. optB88-vdW is close kin to rev-vdW-DF2, so their agreement shows little, and RPBE has no dispersion, which leaves layered and molecular crystals strained or unbound. Each slab is at least 12 Å thick, with the same ending on both sides and its middle held, and was shaken and relaxed in the face's smallest cell, so no larger reconstruction was searched. optB88-vdW and RPBE have spin on a slab only where rev-vdW-DF2 found a moment. Only up to nine faces with the smallest cells were tried, and none whose two sides can't be alike. Surface energies are at the middle of the range of chemical potentials, whose limits are where the film lies beside its neighbours among the solids that were calculated, by each functional's static energies. The indices are those of a cell with sides of 4.885, 4.885 and 4.885 Å.", "lab_check": "These surface energies and work functions haven't been checked against measurements.", "crystal_in_rev-vdW-DF2": {"space_group": "P2_13 (198)", "cell_of_the_indices": {"a_Å": 4.885, "b_Å": 4.885, "c_Å": 4.885, "alpha": 90.0, "beta": 90.0, "gamma": 90.0}}, "Al-poor_and_rich_neighbours": {"rev-vdW-DF2": ["Pd2Al", "Pd2Al3"], "r²SCAN+rVV10": ["Pd5Al3", "Pd2Al3"], "optB88-vdW": ["Pd2Al", "Pd2Al3"], "RPBE": ["Pd5Al3", "Pd2Al3"]}, "faces": [{"face": "(100), ending 2", "outer_planes_as_cut_with_their_depths_in_Å": "AlPd 0.0; AlPd 1.0; Pd 2.4; Al 2.5", "cell_in_Å²": 23.9, "surface_energy_in_J/m²": {"rev-vdW-DF2": 1.58, "r²SCAN+rVV10": 1.77, "optB88-vdW": 1.46, "RPBE": 1.22}, "work_function_in_eV": {"rev-vdW-DF2": 4.54, "r²SCAN+rVV10": 4.43, "optB88-vdW": 4.55, "RPBE": 4.21}, "largest_move_in_rev-vdW-DF2_in_Å": 0.2}, {"face": "(210), ending 4", "outer_planes_as_cut_with_their_depths_in_Å": "AlPd 0.0; Pd 0.2; Al 0.3; Al 0.4", "cell_in_Å²": 53.4, "surface_energy_in_J/m²": {"rev-vdW-DF2": 1.7, "r²SCAN+rVV10": 1.92, "optB88-vdW": 1.58, "RPBE": 1.32}, "work_function_in_eV": {"rev-vdW-DF2": 4.86, "r²SCAN+rVV10": 4.8, "optB88-vdW": 4.87, "RPBE": 4.54}, "largest_move_in_rev-vdW-DF2_in_Å": 0.14}, {"face": "(201), ending 1", "outer_planes_as_cut_with_their_depths_in_Å": "Al 0.0; Al 0.4; Al 0.7; Pd 0.9", "cell_in_Å²": 53.4, "surface_energy_in_J/m²": {"rev-vdW-DF2": 1.78, "r²SCAN+rVV10": 2.01, "optB88-vdW": 1.66, "RPBE": 1.47}, "rev-vdW-DF2_at_the_Al-poor_and_rich_limits": [1.91, 1.64], "work_function_in_eV": {"rev-vdW-DF2": 4.51, "r²SCAN+rVV10": 4.46, "optB88-vdW": 4.53, "RPBE": 4.24}, "largest_move_in_rev-vdW-DF2_in_Å": 0.28}, {"face": "(110), ending 6", "outer_planes_as_cut_with_their_depths_in_Å": "Al 0.0; Al 0.4; AlPd 1.1; Pd 1.8", "cell_in_Å²": 33.7, "surface_energy_in_J/m²": {"rev-vdW-DF2": 1.83, "r²SCAN+rVV10": 2.05, "optB88-vdW": 1.73, "RPBE": 1.55}, "rev-vdW-DF2_at_the_Al-poor_and_rich_limits": [2.05, 1.62], "work_function_in_eV": {"rev-vdW-DF2": 4.29, "r²SCAN+rVV10": 4.24, "optB88-vdW": 4.3, "RPBE": 4.05}, "largest_move_in_rev-vdW-DF2_in_Å": 0.47}, {"face": "(110), ending 1", "outer_planes_as_cut_with_their_depths_in_Å": "Al 0.0; AlPd 0.7; Pd 1.4; Pd 1.7", "cell_in_Å²": 33.7, "surface_energy_in_J/m²": {"rev-vdW-DF2": 1.84, "r²SCAN+rVV10": 2.1, "optB88-vdW": 1.71, "RPBE": 1.51}, "work_function_in_eV": {"rev-vdW-DF2": 4.7, "r²SCAN+rVV10": 4.66, "optB88-vdW": 4.72, "RPBE": 4.43}, "largest_move_in_rev-vdW-DF2_in_Å": 0.17}, {"face": "(201), ending 8", "outer_planes_as_cut_with_their_depths_in_Å": "Al 0.0; Al 0.3; Al 0.7; Al 1.0", "cell_in_Å²": 53.4, "surface_energy_in_J/m²": {"rev-vdW-DF2": 1.86, "r²SCAN+rVV10": 2.09, "optB88-vdW": 1.76, "RPBE": 1.59}, "rev-vdW-DF2_at_the_Al-poor_and_rich_limits": [2.13, 1.59], "work_function_in_eV": {"rev-vdW-DF2": 4.25, "r²SCAN+rVV10": 4.18, "optB88-vdW": 4.27, "RPBE": 4.0}, "largest_move_in_rev-vdW-DF2_in_Å": 0.35}, {"face": "(201), ending 7", "outer_planes_as_cut_with_their_depths_in_Å": "Pd 0.0; Al 0.2; Al 0.5; Al 0.9", "cell_in_Å²": 53.4, "surface_energy_in_J/m²": {"rev-vdW-DF2": 1.88, "r²SCAN+rVV10": 2.12, "optB88-vdW": 1.77, "RPBE": 1.56}, "rev-vdW-DF2_at_the_Al-poor_and_rich_limits": [2.02, 1.74], "work_function_in_eV": {"rev-vdW-DF2": 4.28, "r²SCAN+rVV10": 4.17, "optB88-vdW": 4.3, "RPBE": 3.98}, "largest_move_in_rev-vdW-DF2_in_Å": 0.37}, {"face": "(110), ending 5", "outer_planes_as_cut_with_their_depths_in_Å": "AlPd 0.0; Al 0.7; Al 1.1; AlPd 1.7", "cell_in_Å²": 33.7, "surface_energy_in_J/m²": {"rev-vdW-DF2": 1.91, "r²SCAN+rVV10": 2.17, "optB88-vdW": 1.8, "RPBE": 1.59}, "rev-vdW-DF2_at_the_Al-poor_and_rich_limits": [2.13, 1.7], "work_function_in_eV": {"rev-vdW-DF2": 4.74, "r²SCAN+rVV10": 4.67, "optB88-vdW": 4.75, "RPBE": 4.44}, "largest_move_in_rev-vdW-DF2_in_Å": 0.13}, {"face": "(110), ending 4", "outer_planes_as_cut_with_their_depths_in_Å": "Pd 0.0; AlPd 0.7; Al 1.4; Al 1.8", "cell_in_Å²": 33.7, "surface_energy_in_J/m²": {"rev-vdW-DF2": 1.92, "r²SCAN+rVV10": 2.18, "optB88-vdW": 1.79, "RPBE": 1.52}, "work_function_in_eV": {"rev-vdW-DF2": 4.77, "r²SCAN+rVV10": 4.63, "optB88-vdW": 4.78, "RPBE": 4.4}, "largest_move_in_rev-vdW-DF2_in_Å": 0.26}, {"face": "(201), ending 6", "outer_planes_as_cut_with_their_depths_in_Å": "Pd 0.0; Pd 0.2; Al 0.4; Al 0.7", "cell_in_Å²": 53.4, "surface_energy_in_J/m²": {"rev-vdW-DF2": 1.97, "r²SCAN+rVV10": 2.2, "optB88-vdW": 1.85, "RPBE": 1.61}, "work_function_in_eV": {"rev-vdW-DF2": 4.31, "r²SCAN+rVV10": 4.16, "optB88-vdW": 4.33, "RPBE": 3.97}, "largest_move_in_rev-vdW-DF2_in_Å": 0.43}, {"face": "(110), ending 2", "outer_planes_as_cut_with_their_depths_in_Å": "AlPd 0.0; Pd 0.7; Pd 1.0; AlPd 1.7", "cell_in_Å²": 33.7, "surface_energy_in_J/m²": {"rev-vdW-DF2": 1.98, "r²SCAN+rVV10": 2.21, "optB88-vdW": 1.82, "RPBE": 1.53}, "rev-vdW-DF2_at_the_Al-poor_and_rich_limits": [1.76, 2.19], "work_function_in_eV": {"rev-vdW-DF2": 4.69, "r²SCAN+rVV10": 4.58, "optB88-vdW": 4.7, "RPBE": 4.34}, "largest_move_in_rev-vdW-DF2_in_Å": 0.21}, {"face": "(201), ending 5", "outer_planes_as_cut_with_their_depths_in_Å": "Pd 0.0; Pd 0.4; Pd 0.6; Al 0.8", "cell_in_Å²": 53.4, "surface_energy_in_J/m²": {"rev-vdW-DF2": 2.0, "r²SCAN+rVV10": 2.24, "optB88-vdW": 1.86, "RPBE": 1.57}, "rev-vdW-DF2_at_the_Al-poor_and_rich_limits": [1.87, 2.14], "work_function_in_eV": {"rev-vdW-DF2": 4.5, "r²SCAN+rVV10": 4.3, "optB88-vdW": 4.52, "RPBE": 4.1}, "largest_move_in_rev-vdW-DF2_in_Å": 0.25}, {"face": "(201), ending 2", "outer_planes_as_cut_with_their_depths_in_Å": "Al 0.0; Al 0.3; Pd 0.5; Pd 0.7", "cell_in_Å²": 53.4, "surface_energy_in_J/m²": {"rev-vdW-DF2": 2.02, "r²SCAN+rVV10": 2.26, "optB88-vdW": 1.88, "RPBE": 1.64}, "work_function_in_eV": {"rev-vdW-DF2": 4.61, "r²SCAN+rVV10": 4.5, "optB88-vdW": 4.62, "RPBE": 4.28}, "largest_move_in_rev-vdW-DF2_in_Å": 0.18}, {"face": "(201), ending 3", "outer_planes_as_cut_with_their_depths_in_Å": "Al 0.0; Pd 0.2; Pd 0.4; Pd 0.8", "cell_in_Å²": 53.4, "surface_energy_in_J/m²": {"rev-vdW-DF2": 2.06, "r²SCAN+rVV10": 2.29, "optB88-vdW": 1.91, "RPBE": 1.63}, "rev-vdW-DF2_at_the_Al-poor_and_rich_limits": [1.92, 2.19], "work_function_in_eV": {"rev-vdW-DF2": 4.64, "r²SCAN+rVV10": 4.49, "optB88-vdW": 4.66, "RPBE": 4.27}, "largest_move_in_rev-vdW-DF2_in_Å": 0.19}, {"face": "(210), ending 3", "outer_planes_as_cut_with_their_depths_in_Å": "AlPd 0.0; AlPd 1.5; Pd 1.7; Al 1.8", "cell_in_Å²": 53.4, "surface_energy_in_J/m²": {"rev-vdW-DF2": 2.06, "r²SCAN+rVV10": 2.3, "optB88-vdW": 1.92, "RPBE": 1.67}, "work_function_in_eV": {"rev-vdW-DF2": 4.42, "r²SCAN+rVV10": 4.28, "optB88-vdW": 4.45, "RPBE": 4.1}, "largest_move_in_rev-vdW-DF2_in_Å": 0.46}, {"face": "(100), ending 1", "outer_planes_as_cut_with_their_depths_in_Å": "AlPd 0.0; AlPd 1.5; Al 2.4; Pd 2.5", "cell_in_Å²": 23.9, "surface_energy_in_J/m²": {"rev-vdW-DF2": 2.09, "r²SCAN+rVV10": 2.35, "optB88-vdW": 1.95, "RPBE": 1.71}, "work_function_in_eV": {"rev-vdW-DF2": 4.69, "r²SCAN+rVV10": 4.6, "optB88-vdW": 4.71, "RPBE": 4.37}, "largest_move_in_rev-vdW-DF2_in_Å": 0.2}, {"face": "(210), ending 1", "outer_planes_as_cut_with_their_depths_in_Å": "Pd 0.0; Al 0.1; Al 0.2; Pd 0.3", "cell_in_Å²": 53.4, "surface_energy_in_J/m²": {"rev-vdW-DF2": 2.09, "r²SCAN+rVV10": 2.34, "optB88-vdW": 1.95, "RPBE": 1.7}, "work_function_in_eV": {"rev-vdW-DF2": 4.54, "r²SCAN+rVV10": 4.44, "optB88-vdW": 4.56, "RPBE": 4.22}, "largest_move_in_rev-vdW-DF2_in_Å": 0.29}, {"face": "(110), ending 3", "outer_planes_as_cut_with_their_depths_in_Å": "Pd 0.0; Pd 0.3; AlPd 1.0; Al 1.7", "cell_in_Å²": 33.7, "surface_energy_in_J/m²": {"rev-vdW-DF2": 2.11, "r²SCAN+rVV10": 2.34, "optB88-vdW": 1.95, "RPBE": 1.62}, "rev-vdW-DF2_at_the_Al-poor_and_rich_limits": [1.89, 2.32], "work_function_in_eV": {"rev-vdW-DF2": 4.73, "r²SCAN+rVV10": 4.53, "optB88-vdW": 4.75, "RPBE": 4.3}, "largest_move_in_rev-vdW-DF2_in_Å": 0.2}, {"face": "(201), ending 4", "outer_planes_as_cut_with_their_depths_in_Å": "Pd 0.0; Pd 0.2; Pd 0.6; Pd 0.8", "cell_in_Å²": 53.4, "surface_energy_in_J/m²": {"rev-vdW-DF2": 2.13, "r²SCAN+rVV10": 2.35, "optB88-vdW": 1.97, "RPBE": 1.64}, "rev-vdW-DF2_at_the_Al-poor_and_rich_limits": [1.86, 2.4], "work_function_in_eV": {"rev-vdW-DF2": 4.57, "r²SCAN+rVV10": 4.33, "optB88-vdW": 4.58, "RPBE": 4.13}, "largest_move_in_rev-vdW-DF2_in_Å": 0.21}, {"face": "(210), ending 2", "outer_planes_as_cut_with_their_depths_in_Å": "Al 0.0; Pd 0.1; AlPd 0.3; AlPd 1.8", "cell_in_Å²": 53.4, "surface_energy_in_J/m²": {"rev-vdW-DF2": 2.32, "r²SCAN+rVV10": 2.59, "optB88-vdW": 2.17, "RPBE": 1.93}, "work_function_in_eV": {"rev-vdW-DF2": 4.43, "r²SCAN+rVV10": 4.3, "optB88-vdW": 4.46, "RPBE": 4.1}, "largest_move_in_rev-vdW-DF2_in_Å": 0.27}], "lowest": {"rev-vdW-DF2": "(100), ending 2", "r²SCAN+rVV10": "(100), ending 2", "optB88-vdW": "(100), ending 2", "RPBE": "(100), ending 2"}, "lowest_slab_in_rev-vdW-DF2": {"cell": {"a_Å": 4.885, "b_Å": 4.885, "c_Å": 27.0, "alpha": 90.0, "beta": 90.0, "gamma": 90.0}, "fractional_positions": "Pd 0.3322 0.8554 0.2285; Al 0.1472 0.3664 0.2290; Al 0.8309 0.8457 0.2553; Pd 0.6461 0.3488 0.2590; Pd 0.1427 0.1501 0.3156; Al 0.3470 0.6549 0.3159; Al 0.6526 0.1559 0.3483; Pd 0.8519 0.6499 0.3493; Pd 0.3523 0.8513 0.4041; Al 0.1533 0.3455 0.4054; Al 0.8441 0.8441 0.4387; Pd 0.6476 0.3524 0.4402; Pd 0.1476 0.1476 0.4936; Al 0.3441 0.6559 0.4951; Al 0.6534 0.1544 0.5284; Pd 0.8523 0.6485 0.5297; Pd 0.3520 0.8499 0.5845; Al 0.1527 0.3439 0.5854; Al 0.8472 0.8448 0.6179; Pd 0.6428 0.3496 0.6182; Pd 0.1462 0.1509 0.6747; Al 0.3310 0.6540 0.6785; Al 0.6473 0.1335 0.7048; Pd 0.8323 0.6444 0.7052"}, "run_times": ["rev-vdW-DF2 relaxation of a slab, 20 runs (24 to 56 atoms): 35 to 259 s each on 16 vCPUs (AMD EPYC, Intel Xeon).", "rev-vdW-DF2 single point, with a search for lower electronic states, 20 runs (24 to 56 atoms): 73 to 541 s each on 16 vCPUs (AMD EPYC, Intel Xeon).", "r²SCAN+rVV10 single point, with a search for lower electronic states, 20 runs (24 to 56 atoms): 142 to 1,193 s each on 16 vCPUs (AMD EPYC, Intel Xeon).", "optB88-vdW single point, with a search for lower electronic states, 20 runs (24 to 56 atoms): 23 to 180 s each on 16 vCPUs (AMD EPYC, Intel Xeon).", "RPBE single point, with a search for lower electronic states, 20 runs (24 to 56 atoms): 16 to 129 s each on 16 vCPUs (AMD EPYC, Intel Xeon)."]}